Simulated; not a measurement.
{"formula": "FrBS2", "space_group": "R-3c", "property": "Bader charges", "method": {"name": "r²SCAN+rVV10, with Bader's analysis of the density", "program": "our DFT code", "known_error": "In our tests on over 100 crystals, our DFT code's and VASP's mean charges of an element differed by 0.01 e in the median, and by about 0.3 e at most, in perchlorates, where our DFT code's match a calculation with all the electrons."}, "notes": ["A Bader charge is not an oxidation state: in a salt it's usually smaller, and in an alloy it also counts how the atoms share the space.", "Our own script averages the atoms' charges, and gives any maximum of the density on a bond between two like atoms of a non-metal or metalloid to those atoms.", "The values leave out spin–orbit coupling.", "The remaining notes are on the crystal's structure and ground state.", "Nearly all the compounds of Fr from which the hull is built are copies of like elements' compounds, so a missing competing phase is likelier than usual.", "The gap in r²SCAN+rVV10 is typically 20 to 30% too narrow, by our tests."], "structure": {"cell": {"a": 16.609, "c": 9.397}, "sites": [["Fr", "18e", 0.442, 0, 0.25], ["B", "18e", 0.1084, 0, 0.25], ["S", "18e", 0.2152, 0, 0.25], ["S", "18e", 0.8878, 0, 0.25]], "relaxed_in": "r²SCAN+rVV10", "starting_structure": "a guess, made by putting other elements into another crystal's structure, with its cell estimated from like compounds, by learned potentials and a fit to DFT's volumes"}, "values": {"mean_charges_e": {"Fr": 0.84, "B": 1.77, "S": -1.3}, "mean_basin_volumes_Å3": {"Fr": 44.2, "B": 4.9, "S": 36.8}}, "ground_state": {"method": "r²SCAN+rVV10", "program": "our DFT code", "energy_above_hull_meV_per_atom": 0, "magnetic_order": "none"}, "run_times": {"this_property": ["Our DFT code, r²SCAN+rVV10 single point with Bader charges (24 atoms, 4×4×4 k-mesh): 32 s on 16 vCPUs (Intel Xeon)."]}}